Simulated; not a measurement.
{"formula": "FrPaB2O6", "space_group": "Pmn2_1", "property": "orbital make-up of the electronic states", "method": {"name": "r²SCAN, with Löwdin's projections of the states", "program": "our DFT code", "known_error": "In our tests on 61 crystals, our DFT code and VASP agreed within 0.05 eV on a centre and 1 point on a share nine times in ten, but another choice of orbitals often changes a share by 10 to 60% of itself, and typically moves a centre by 0.1 eV, or by 0.3 for an early metal's d and 0.7 for a metal's p."}, "notes": ["Our DFT code projects the states on free atoms' orbitals, made orthogonal by Löwdin's method, and our own script averages over energy, so counts and shares are approximate.", "A shell's centre is the mean energy of the middle 80% of its filled states, over all its element's atoms, and its marks are the means around their 10% and 90% points. Its count includes its share of the bonds, so a formally empty shell has one too.", "What a shell has below the lowest energy that is counted, as in the 2s bands of N, O and F, is left out, so its count can be short.", "Energies are from the valence-band top, and states are counted down to −12 eV. A shell may have gaps between its marks, so its centre is a mean and needn't be a level. Weight in a distant band can pull a mark far out, and the centre too.", "In reality the 5f states of Pa are much changed by spin–orbit coupling and by correlation, which are left out, so their figures are only a rough guide.", "The shares of the highest filled and the lowest empty state are means over any states that are degenerate with them. Those within 0.3 eV can differ, since a flatter band nearby can outweigh that state.", "The rest of the states lies in shells that aren't named, such as most elements' outer s, or in no orbital, as between the atoms. Most metals' empty p shells aren't projected on, so their neighbours' counts and shares take in part of that weight.", "The d shell of Pa is wide enough to take in part of the neighbours' states, so its weight in the filled states can be too high.", "The remaining notes are on the crystal's structure and ground state.", "Nearly all the compounds of Fr from which the hull is built are copies of like elements' compounds, so a missing competing phase is likelier than usual.", "Few compounds of Pa have been made, so a missing competing phase is likelier than usual.", "Where empty 5f levels set the gap, that in r²SCAN can be far narrower than a hybrid functional's, and we haven't tested it against measurement.", "With spin–orbit coupling a gap in r²SCAN is usually too narrow, so it needn't be nearer the real one than the gap without."], "values": {"filled_shells": {"Pa 6d": {"electrons_per_atom": 1.6, "centre_eV": -3.17, "lower_mark_eV": -5.7, "upper_mark_eV": -1.4}, "Pa 5f": {"electrons_per_atom": 1.5, "centre_eV": -1.84, "lower_mark_eV": -4.1, "upper_mark_eV": -0.5}, "B 2p": {"electrons_per_atom": 1.0, "centre_eV": -4.31, "lower_mark_eV": -6.9, "upper_mark_eV": -2.5}, "O 2p": {"electrons_per_atom": 4.8, "centre_eV": -2.4, "lower_mark_eV": -5.8, "upper_mark_eV": -0.6}}, "shares_within_0.3_eV_of_the_valence_band_top_percent": {"O 2p": 88, "Pa 5f": 5, "Pa 6d": 1, "the rest": 6}, "shares_within_0.3_eV_of_the_conduction_band_bottom_percent": {"Pa 5f": 99}, "shares_of_the_highest_filled_state_percent": {"O 2p": 72, "Pa 5f": 18, "the rest": 11}, "shares_of_the_lowest_empty_state_percent": {"Pa 5f": 99}}, "structure": {"cell": {"a": 7.879, "b": 4.225, "c": 10.519}, "sites": [["Fr", "2a", 0, 0.0409, 0], ["Pa", "2a", 0, 0.4215, 0.3987], ["B", "4b", 0.1601, 0.5146, 0.6847], ["O", "2a", 0, 0.5333, 0.7421], ["O", "2a", 0, 0.9211, 0.398], ["O", "4b", 0.1806, 0.4338, 0.5605], ["O", "4b", 0.2048, 0.4151, 0.2596]], "relaxed_in": "r²SCAN", "starting_structure": "a guess, made by putting other elements into a known structure and scaling its cell"}, "ground_state": {"method": "r²SCAN", "program": "our DFT code", "energy_above_hull_meV_per_atom": 0, "magnetic_order": "none"}, "run_times": {"this_property": ["Our DFT code, r²SCAN single point with density of states (20 atoms, 72 k-points, 546-point k-mesh for the density of states): 1.8 min on 16 vCPUs (Intel Xeon)."]}}